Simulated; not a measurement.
{"reaction": "RhCl3 + SiH2Cl2 → Rh(SiHCl2)Cl2 + HCl", "what": "Silylation in the gas: the SiHCl2 of SiH2Cl2 takes the place of Cl on Rh, and that leaves with its H.", "about": "One reaction of two uncharged molecules in the gas. The first is a precursor for atomic layer or chemical vapour deposition, a fragment of one or the product of its earlier exchanges, and the other a co-reactant, etchant, by-product or radical that it may meet. Such reactions run where doses overlap, and are only analogues of those on a surface. The reaction was listed by rule, so the same pair may react faster in another way, and its molecules may never have been made. Each is taken as a monomer, though some, such as BH3 and many of Al's, dimerise. Formulas show which atoms are joined, and no multiple bonds.", "method": {"program": "PySCF 2.15.1, in Gaussian basis sets with density fitting. Elements beyond Kr have scalar-relativistic core potentials, and lighter ones no relativity.", "search": "The learned potential OrbMol-v2 searched each molecule's shapes, conformers and spins. It sought the path from random guesses with the bonds half made, and by drawing the free molecules together, and followed each saddle down on both sides. Isomers of one complex are taken to interconvert freely.", "structures": "The lowest few forms of each molecule and the lowest path's saddles were relaxed in ωB97X-D3(BJ), in def2-TZVP with def2-SVP on C and H. So were that path's intermediates, and the reactants' complex and the deepest one where the potential binds them by over 34 kJ/mol, in one whole spin. That functional also gave the harmonic vibrations (by finite differences), the dipoles, the Mayer bond orders and the Hirshfeld charges, whose free atoms are spherical, spin-restricted Hartree–Fock ones.", "energies": "Single points on those structures in def2-TZVPD, with no counterpoise correction. ωB97M-V is the main method, and each molecule has the spin that is lowest in it. Open shells are unrestricted, and so is a singlet saddle, pair's complex or molecule with a partly filled d shell, where ωB97X-D3(BJ) finds that lower. Those states were tested for stability only in that functional, from which the others start. The d⁰ molecules of Cr, Ru and Os were tested too, unless a doubt says otherwise, but are taken as open shells only where all four functionals prefer that by 8 kJ/mol or more, since exact exchange favours it. Other singlet molecules are restricted and untested. r²SCAN has no exact exchange, and usually puts barriers too low. Spin–orbit coupling is left out, but for the levels of free O, OH and halogen atoms, which are from separate first-order PBE0 runs in our DFT code.", "CCSD(T)": "On restricted Hartree–Fock orbitals with a frozen core, in def2-TZVPP, plus MP2's change on going to def2-QZVPP. It isn't extrapolated to a complete basis. Transition metals' outer s and p shells, and the d shells of Ga to Br and In to I, are correlated in these valence bases with no counterpoise correction, which overbinds their saddles and complexes (by up to 26 kJ/mol, or 39%, in a few tests in MP2).", "thermal_terms": "Ideal gases at 1 bar, of rigid rotors with unscaled harmonic vibrations, each in one conformer. The entropy of modes under about 100 cm⁻¹ is damped by Grimme's formula. All the methods share these terms.", "rates": "Transition-state theory from the free reactants over each saddle, with Eckart's tunnelling. That is in series with their meeting, as hard spheres 5 Å across, and with the products' parting, by detailed balance with such a meeting (or for a single product, with its falling apart at kT/h). They're forward rates, in the limit of high pressure, with any complex in a steady state. An error of 10 kJ/mol changes one eightfold at 300 °C. The shared entropies' error can be tenfold too, and isn't in the spread."}, "known_errors": ["Against measurements on small molecules, ωB97M-V missed three of our five marks. Its reaction enthalpies are off by 7 kJ/mol on average (8%) in 27 cases with no transition metal, which passed, and by 20 (24%) in 14 with one, which missed. Its 16 rates of abstraction are off threefold on average, which passed. Its 12 other rates are off twentyfold, and their changes between like cases by 106%, which missed. The worst are its only two of transition metals: Ti(NMe2)4 with NH3 is ten million times too slow, for no known reason, and Fe(CO)4 with H2, which changes spin, 20,000 times too fast. Its 20 activation energies are off by 7 kJ/mol (42%), which missed. In that order CCSD(T), which lacks that Ti case, is off by 6%, 16%, elevenfold, eightfold and 21%. Four more cases have no calculated rate. Nearly all the rates are of silanes and germanes, and none is of Mo, W, Ru, Rh or Ir, nor of an exchange between centres, a silylation, an addition to an oxo or a transfer of O.", "In 47 random cases with a rate, most of them small, a separate search from other random starts gave one over ten times higher in 1 (2%), by 300,000 times, and over ten times lower in 2.", "DFT refines only the potential's lowest saddle for a stage, unless that fails. "], "molecules": {"RhCl3": {"spin": "singlet", "other_spins_over_it_kJ_mol": {"triplet": {"ωB97M-V": 8.6, "PW6B95-D3(BJ)": -3.1, "PBE0-D3(BJ)": -10.5, "r²SCAN-D4": -22.6}, "quintet": {"ωB97M-V": 30.4, "PW6B95-D3(BJ)": 22.2, "PBE0-D3(BJ)": 11.1, "r²SCAN-D4": -10.9}}, "reacting_bonds": ["Rh–Cl 2.16 Å, order 1.09"], "charges_e": ["Rh +0.47"], "dipole_D": 2.44, "symmetry_number": 3}, "SiH2Cl2": {"spin": "singlet", "reacting_bonds": ["H–Si 1.47 Å, order 0.94"], "dipole_D": 1.23, "symmetry_number": 2}, "Rh(SiHCl2)Cl2": {"spin": "singlet", "other_spins_over_it_kJ_mol": {"triplet": {"ωB97M-V": 0.5, "PW6B95-D3(BJ)": -2.2, "PBE0-D3(BJ)": -8.8, "r²SCAN-D4": -14.9}}, "reacting_bonds": ["Rh–Si 2.22 Å, order 1.04"], "charges_e": ["Rh +0.35"], "dipole_D": 2.33, "symmetry_number": 1}, "HCl": {"spin": "singlet", "reacting_bonds": ["H–Cl 1.28 Å, order 0.99"], "dipole_D": 1.26, "symmetry_number": 1}}, "reaction_enthalpy_at_298_K_kJ_mol": {"ωB97M-V": -97.4, "PW6B95-D3(BJ)": -91.1, "PBE0-D3(BJ)": -93.8, "r²SCAN-D4": -79.7, "CCSD(T)": -94.0, "range": "17.7 kJ/mol, 19% of their mean size", "signs": "agree"}, "of_which_zero_point_kJ_mol": -4.3, "reaction_entropy_at_298_K_J_mol_K": -18.3, "ωB97M-V_reaction_free_energy_at_1_bar_kJ_mol": {"100 °C": -90.0, "200 °C": -87.6, "300 °C": -85.2, "400 °C": -82.9}, "paths": [{"whole_spin": "singlet", "tries": 64, "path": "The lowest found. A lower one may exist.", "stages": [{"no_saddle_in_DFT": "On the potential the free reactants can fall together into the products' complex with no barrier. ωB97X-D3(BJ) single points at 22 places on that approach, from +1 to -195 kJ/mol over those molecules in their lowest spins, rise by 5 kJ/mol, so there may be a barrier of up to about that, but a search from their top found no saddle of this reaction."}], "lowest_complexes_found": [{"what": "the products' complex", "enthalpy_over_the_free_reactants_at_298_K_kJ_mol": {"ωB97M-V": -170.3, "PW6B95-D3(BJ)": -161.5, "PBE0-D3(BJ)": -167.4, "r²SCAN-D4": -154.4, "range": "15.9 kJ/mol, 10% of their mean size", "signs": "agree"}, "entropy_at_298_K_J_mol_K": -154.0, "parting": ["Rh–Cl 2.43 Å, order 0.49", "H–Si 3.69 Å, order 0.00"], "forming": ["Rh–Si 2.22 Å, order 1.03", "H–Cl 1.30 Å, order 0.90"], "other_bonds_between_the_two": ["Rh–Cl 3.17 Å, order 0.12"], "charge_on_the_first_reactants_atoms_e": -0.13}, {"what": "the reactants' complex", "enthalpy_over_the_free_reactants_at_298_K_kJ_mol": {"ωB97M-V": -63.2, "PW6B95-D3(BJ)": -68.1, "PBE0-D3(BJ)": -72.8, "r²SCAN-D4": -79.1, "range": "15.9 kJ/mol, 22% of their mean size", "signs": "agree"}, "entropy_at_298_K_J_mol_K": -170.9, "parting": ["Rh–Cl 2.22 Å, order 1.01", "H–Si 1.59 Å, order 0.59"], "forming": ["Rh–Si 2.43 Å, order 0.47", "H–Cl 2.61 Å, order 0.00"], "other_bonds_between_the_two": ["Rh–Cl 2.54 Å, order 0.35", "Rh–H 1.72 Å, order 0.33"], "charge_on_the_first_reactants_atoms_e": -0.22}]}], "rates": {"no_saddle": "The methods enter only by the reaction's free energy, so their agreement says nothing of the rate's error.", "°C": [100, 200, 300, 400], "log10_rate_constant_cm3_per_molecule_and_s": {"hard spheres": [-9.6, -9.5, -9.5, -9.4]}, "ωB97M-V_log10_chance_per_collision": [0.0, 0.0, 0.0, 0.0], "ωB97M-V_limited_at_300_°C_by": "the reactants' meeting, so this is only a ceiling, and the need to line up can make the real rate far lower"}, "doubts": ["Some of these results are doubtful; see the notes after them."], "notes_on_the_results": {"doubts": ["RhCl3 is lower as a triplet in PW6B95-D3(BJ) (3 kJ/mol) and PBE0-D3(BJ) (10 kJ/mol) and r²SCAN-D4 (23 kJ/mol), but every method's values are for the singlet.", "RhCl3 is lower as a quintet in r²SCAN-D4 (11 kJ/mol), but every method's values are for the singlet.", "Rh(SiHCl2)Cl2 is lower as a triplet in PW6B95-D3(BJ) (2 kJ/mol) and PBE0-D3(BJ) (9 kJ/mol) and r²SCAN-D4 (15 kJ/mol), but every method's values are for the singlet.", "A stage of the singlet path has no saddle in DFT, and its rate takes that stage to be no bottleneck."]}, "run_times": ["search over shapes, conformers and spins, with the learned potential OrbMol-v2, 4 runs (2 to 7 atoms): 10 to 40 s each on 4 vCPUs (AMD EPYC, Intel Xeon).", "ωB97X-D3(BJ) relaxations and vibrations, and single points in four functionals, in PySCF, 2 runs (4 to 7 atoms): 2,170 to 4,949 s each on 16 vCPUs (AMD EPYC).", "ωB97X-D3(BJ) relaxations and vibrations, and single points in four functionals, in PySCF, 2 runs (2 to 5 atoms): 8 to 66 s each on 4 vCPUs (AMD EPYC).", "search for a reaction's path, with the learned potential OrbMol-v2 (9 atoms): 151 s on 16 vCPUs (AMD EPYC).", "ωB97X-D3(BJ) single points along a path, and a saddle search from its top, in PySCF (9 atoms): 7,009 s on 8 vCPUs (AMD EPYC).", "ωB97X-D3(BJ) relaxation of a complex, its vibrations, and single points in four functionals, in PySCF, 2 runs (9 atoms): 1,090 to 1,096 s each on 8 vCPUs (AMD EPYC, Intel Xeon).", "CCSD(T) in a triple-zeta basis, and MP2 in that and a quadruple-zeta one, in PySCF (4 atoms): 411 s on 8 vCPUs (AMD EPYC).", "CCSD(T) in a triple-zeta basis, and MP2 in that and a quadruple-zeta one, in PySCF, 2 runs (2 to 5 atoms): 4 to 63 s each on 4 vCPUs (AMD EPYC).", "CCSD(T) in a triple-zeta basis, and MP2 in that and a quadruple-zeta one, in PySCF (7 atoms): 1,426 s on 16 vCPUs (AMD EPYC)."]}